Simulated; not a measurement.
{"formula": "PdSb2O6", "space_group": "P4_2/mnm", "property": "magnetic ordering temperature, exchange couplings and magnons", "method": {"name": "r²SCAN linear response, with a classical Monte Carlo", "program": "The DFT code and UppASD 6.0.2", "known_error": "On insulators it came within a fifth of the measured ordering temperature for 10 of 16 in our first test, but within a quarter for only 3 of 11 in a second, where it gave 0.5 to 5 times the measured one."}, "notes": ["These values belong to the calculated collinear order, which may well not be the real one, and another order would have others.", "The spins are turned slightly, with all the electrons free to relax, and the energy is mapped on E = −Σ J e·e over pairs of unit vectors, so a positive J favours parallel spins.", "The response is on a k-mesh of 216 points, with 372 empty bands and a smearing of 0.1 eV.", "The model leaves out anisotropy, which can hold a collinear order against a small gain.", "The Curie–Weiss temperature is much rougher than an ordering temperature, and can have the wrong sign where couplings compete.", "A coupling's neighbours are the number of such pairs that an atom of its first site has, on average.", "With the same couplings, quantum spins S would have mean-field and Curie–Weiss temperatures (S + 1)/S times as large as these classical ones.", "The values leave out spin–orbit coupling.", "The remaining notes are on the crystal's structure and ground state.", "r²SCAN can choose the wrong magnetic order, or give one to a crystal that really has none."], "caution": "Some of these results are doubtful; see the notes after them.", "structure": {"cell": {"a": 4.765, "c": 9.474}, "sites": [["Pd", "2a", 0, 0, 0], ["Sb", "4e", 0, 0, 0.3321], ["O", "4f", 0.3182, 0.3182, 0], ["O", "8j", 0.2962, 0.2962, 0.3199]], "relaxed_in": "r²SCAN", "starting_structure": "a guess, made by putting other elements into another crystal's structure, and relaxing or resizing it with learned potentials"}, "values": {"neel_temperature_K": null, "mean_field_temperature_K": null, "curie_weiss_temperature_K": -122, "model_keeps_the_order": false, "magnon_bandwidth_meV": null, "mean_spins_with_what_they_induce_μB": {"Pd": 1.92}, "chief_couplings": [{"pair": "Pd–Pd", "distance_Å": 4.76, "neighbours": 2, "spins": "parallel", "J_meV": 0.02}, {"pair": "Pd–Pd", "distance_Å": 4.76, "neighbours": 2, "spins": "opposed", "J_meV": -0.01}, {"pair": "Pd–Pd", "distance_Å": 5.81, "neighbours": 8, "spins": "half opposed", "J_meV": 0.7}, {"pair": "Pd–Pd", "distance_Å": 6.74, "neighbours": 2, "spins": "opposed", "J_meV": -17.7}, {"pair": "Pd–Pd", "distance_Å": 6.74, "neighbours": 2, "spins": "opposed", "J_meV": -0.6}, {"pair": "Pd–Pd", "distance_Å": 9.47, "neighbours": 2, "spins": "parallel", "J_meV": -0.3}]}, "ground_state": {"method": "r²SCAN", "program": "dft", "energy_above_hull_meV_per_atom": 0, "magnetic_order": "antiferromagnetic"}, "notes_on_the_results": {"notes": ["In this calculation it has a gap of only 0.09 eV. That is judged on a k-mesh, between whose points so narrow a gap may close.", "All of one atom's couplings add up to: Pd +36.5 meV. In such a sum each counts as positive where it favours this order. The model fades them out between 7 and 14 Å, and each sum is of the faded ones, though the chief couplings are given whole. In the model, parallel spins lie 34 meV per spin above this order, with the structure held.", "Cooled in UppASD, the model ends in a spiral or canted state, 0.42 meV per spin below this order. That gain is 2.2% of the cooled state's energy. In that state the Pd–Pd pairs at 5.81 Å that are opposed in this order have a mean cosine of 0.00, and the Pd–Pd pairs at 5.81 Å that are parallel in this order have a mean cosine of 0.00.", "In a classical Monte Carlo (UppASD) the cooled state orders at 40 K, against 143 K in mean field. Since that state isn't the collinear order that was calculated, neither of its temperatures is given as a value. In one direction its order has next to no stiffness, since its layers or chains are hardly coupled or since couplings cancel, and a lone layer or chain of such spins never quite orders. So the Monte Carlo's figure is only an estimate: the temperature at which the order spreads across the finite sample that was simulated, or across one of its layers. Whether and where the real crystal orders would depend on its anisotropy and on quantum fluctuations, which are left out.", "The remaining notes are on the crystal's structure and ground state.", "The ground state's band edges weren't searched for again with spin–orbit coupling, so its gap with that may be too wide.", "Without a U, the gap in r²SCAN of a compound with moments on an open d shell can be several times too narrow."]}, "run_times": {"this_property": ["r²SCAN single point (36 atoms, 32 k-points, spin-polarised, light settings): 15 s on 16 vCPUs (AMD EPYC).", "r²SCAN single point with exchange couplings (36 atoms, 216 k-points, spin-polarised): 45 min on 32 vCPUs (AMD EPYC).", "UppASD, classical Heisenberg Monte Carlo temperature scan with the model's ground state (4 spins and 196 couplings per cell, supercells of some thousands of spins): 57 s on 16 vCPUs (Intel Xeon).", "Together these used 24 vCPU-hours."]}}